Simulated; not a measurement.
{"formula": "La3Mg2SbO9", "space_group": "P2_1/c", "property": "Bader charges", "method": {"name": "r²SCAN, with Bader's analysis of the density", "program": "our DFT code", "known_error": "In our tests on over 100 crystals, our DFT code's and VASP's mean charges of an element differed by 0.01 e in the median, and by about 0.3 e at most, in perchlorates, where our DFT code's match a calculation with all the electrons."}, "notes": ["Sites are numbered by element in the order of the structure's list, and are given only where an element's atoms differ by 0.05 e or more.", "A Bader charge is not an oxidation state: in a salt it's usually smaller, and in an alloy it also counts how the atoms share the space.", "Our own script averages the atoms' charges, and gives any maximum of the density on a bond between two like atoms of a non-metal or metalloid to those atoms.", "The values leave out spin–orbit coupling.", "The remaining notes are on the crystal's structure and ground state.", "The gap in r²SCAN is typically 20 to 30% too narrow, by our tests."], "values": {"mean_charges_e": {"La": 2.14, "Mg": 1.75, "Sb": 3.03, "O": -1.44}, "charges_of_unlike_sites_e": {"O1": -1.49, "O2": -1.41, "O3": -1.5, "O4": -1.42, "O5": -1.42, "O6": -1.49, "O7": -1.42, "O8": -1.42, "O9": -1.41}, "mean_basin_volumes_Å3": {"La": 17.8, "Mg": 4.5, "Sb": 8.6, "O": 13.3}}, "structure": {"cell": {"a": 7.983, "b": 5.673, "c": 18.61, "beta": 115.38}, "sites": [["La", "4e", 0.0823, 0.0304, 0.8413], ["La", "4e", 0.234, 0.545, 0.0046], ["La", "4e", 0.3902, 0.0401, 0.1553], ["Mg", "2a", 0, 0, 0], ["Mg", "2b", 0.5, 0, 0], ["Mg", "4e", 0.1706, 0.5059, 0.1701], ["Sb", "4e", 0.3334, -0.0004, 0.3325], ["O", "4e", 0.1123, 0.2049, 0.5728], ["O", "4e", 0.1204, 0.019, 0.361], ["O", "4e", 0.1329, 0.7068, 0.5995], ["O", "4e", 0.1958, 0.2042, 0.239], ["O", "4e", 0.2181, 0.7169, 0.2675], ["O", "4e", 0.2307, 0.5291, 0.4769], ["O", "4e", 0.4438, 0.2191, 0.9], ["O", "4e", 0.4568, 0.0168, 0.698], ["O", "4e", 0.4773, 0.704, 0.9254]], "relaxed_in": "r²SCAN", "starting_structure": "a guess, made by putting other elements into another crystal's structure, and relaxing or resizing it with learned potentials"}, "ground_state": {"method": "r²SCAN", "program": "our DFT code", "energy_above_hull_meV_per_atom": 0, "magnetic_order": "none"}, "run_times": {"this_property": ["Our DFT code, r²SCAN single point with Bader charges (60 atoms, 60 k-points): 31 s on 16 vCPUs (AMD EPYC)."]}}